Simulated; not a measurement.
{"series": "Clusters of 6 atoms on monolayer MoTe₂", "what_changes": "the metal", "about": "These values are gathered from the members' own records, and the series may have further members that aren't given here. A pair of members is compared in the methods that have both. The methods disagree on it if two put it in opposite orders, each by more than any stated margin, and it's otherwise too close to tell if one is within that margin. Signs are counted likewise. A percentage is null where the mean size is within the margin. Agreement between methods doesn't show that they're right.", "quantities": [{"quantity": "heaped less flat, for the whole cluster (positive if flat is lower), in eV", "methods_and_checks": ["Slab DFT in our DFT code, on the lowest flat and heaped clusters that a search with learned potentials and DFT found. Each semilocal method relaxed those, and any hybrid's or VASP's values are single points. A positive binding is a gain. One that breaks or much stretches a bond of the slab counts as reacted, and is used only where no other was found, or where most clusters react. A cluster is heaped if an atom sits on top of others, or stands over 1.2 Å above one and clearly further from the slab, so an upright one counts. Any other is called flat, and can be tilted, puckered or even three-dimensional. Either may be a saddle. This method missed our own marks against measurements. In r²SCAN+rVV10, dimers' binding on metals had a median error of 47% (0.09 eV; always guessing the measured median gives 34%), too strong in 6 of 14, with the right sign in 10 of 11 changes over 0.1 eV. Lone atoms' binding, nearly all on metals, had a median error of 26% (0.53 eV; always guessing the measured median gives 15%), too strong in 21 of 26, with the right sign in 48 of 62 changes over 0.1 eV. Whether the flat cluster of six is the lower gave the observed wetting in 50 of 59 pairs, and wrongly said 'wets' in 9 and 'does not wet' in 0, while guessing that metals alone are wetted gets 50. No nitride, silica or passivated face was among these. The search can miss a form's lowest cluster, and the slab, its mesh or a sheet's cell can be too small. A search of twice the effort from another seed, on 25 random pairs whose surface mostly stays intact, ended over 0.1 eV lower for 8 of 129 structures and as much higher for 1 (by at most 1.2 eV, or 11% of that one's binding against free atoms). It found 6 forms that the first hadn't, and missed 3. With a denser mesh (and a metal one layer thicker) or a wider sheet, the binding per atom of 12 clusters of four against free atoms moved by at most 0.09 eV (2%). Heaped less flat moved by at most 0.11 eV (10% of its mean size), but for one case whose new search missed the lowest heap, by 2.0 eV."], "members": [{"member": "Al", "note": "Its own record lists doubts.", "r²SCAN+rVV10": -0.79, "PBEsol": -0.78, "rev-vdW-DF2": -0.61, "HSE06+D3(BJ)": -0.4}, {"member": "Au", "note": "Its flat form's atoms differ in height by 1.0 Å, so that form isn't a level layer. Its own record lists doubts.", "r²SCAN+rVV10": 0.08, "PBEsol": -0.02, "rev-vdW-DF2": 0.11, "HSE06+D3(BJ)": 0.03}, {"member": "Bi", "note": "Its flat form's atoms differ in height by 1.1 Å, so that form isn't a level layer. Its own record lists doubts.", "r²SCAN+rVV10": -1.71, "PBEsol": -1.76, "rev-vdW-DF2": -1.57, "HSE06+D3(BJ)": -1.7}, {"member": "Co", "note": "Its flat form's atoms differ in height by 1.5 Å, so that form isn't a level layer. Its heaped form reaches 2.0 Å deeper than the flat one, into the surface or a hollow of it, and so isn't a mound on top. A reacted structure lies 6.3 eV lower in r²SCAN+rVV10. Its own record lists doubts.", "r²SCAN+rVV10": -0.77, "PBEsol": -1.01, "rev-vdW-DF2": -1.03, "HSE06+D3(BJ)": 0.12}, {"member": "Cu", "note": "Its own record lists doubts.", "r²SCAN+rVV10": -0.13, "PBEsol": -0.2, "rev-vdW-DF2": -0.1, "HSE06+D3(BJ)": -0.11}, {"member": "Fe", "note": "Its flat form's atoms differ in height by 1.4 Å, so that form isn't a level layer. A reacted structure lies 5.7 eV lower in r²SCAN+rVV10. Its own record lists doubts.", "r²SCAN+rVV10": -0.66, "PBEsol": -0.71, "rev-vdW-DF2": -0.85, "HSE06+D3(BJ)": 0.09}, {"member": "In", "note": "Its own record lists doubts.", "r²SCAN+rVV10": 0.1, "PBEsol": -0.14, "rev-vdW-DF2": 0.02, "HSE06+D3(BJ)": 0.43}, {"member": "Ir", "note": "Its flat form's atoms differ in height by 1.0 Å, so that form isn't a level layer. A reacted structure lies 2.0 eV lower in r²SCAN+rVV10. Its own record lists doubts.", "r²SCAN+rVV10": -1.14, "PBEsol": -1.17, "rev-vdW-DF2": -1.16, "HSE06+D3(BJ)": -1.0}, {"member": "Mg", "note": "Its own record lists doubts.", "r²SCAN+rVV10": 0.0, "PBEsol": 0.09, "rev-vdW-DF2": 0.19, "HSE06+D3(BJ)": 0.13}, {"member": "Mn", "note": "A reacted structure lies 6.1 eV lower in r²SCAN+rVV10. Its own record lists doubts.", "r²SCAN+rVV10": -0.3, "PBEsol": -1.46, "rev-vdW-DF2": -0.74, "HSE06+D3(BJ)": 0.59}, {"member": "Mo", "note": "A reacted structure lies 10.8 eV lower in r²SCAN+rVV10. Its own record lists doubts.", "r²SCAN+rVV10": -2.02, "PBEsol": -2.34, "rev-vdW-DF2": -1.93, "HSE06+D3(BJ)": -1.31}, {"member": "Nb", "note": "Its flat form's atoms differ in height by 0.9 Å, so that form isn't a level layer. Its own record lists doubts.", "r²SCAN+rVV10": -2.14, "PBEsol": -2.31, "rev-vdW-DF2": -2.16, "HSE06+D3(BJ)": -1.68}, {"member": "Ni", "note": "Its flat form's atoms differ in height by 3.5 Å, so that form isn't a level layer. Its heaped form reaches 1.6 Å deeper than the flat one, into the surface or a hollow of it, and so isn't a mound on top. A reacted structure lies 4.8 eV lower in r²SCAN+rVV10. In PBEsol a structure is from another search. Its own record lists doubts.", "r²SCAN+rVV10": -1.04, "PBEsol": -1.15, "rev-vdW-DF2": -0.91, "HSE06+D3(BJ)": -0.33}, {"member": "Pd", "note": "Its own record lists doubts.", "r²SCAN+rVV10": 0.0, "PBEsol": 0.21, "rev-vdW-DF2": 0.05, "HSE06+D3(BJ)": 0.05}, {"member": "Pt", "note": "Its flat form's atoms differ in height by 0.9 Å, so that form isn't a level layer. A reacted structure lies 2.5 eV lower in r²SCAN+rVV10. Its own record lists doubts.", "r²SCAN+rVV10": -0.59, "PBEsol": -0.51, "rev-vdW-DF2": -0.61, "HSE06+D3(BJ)": -0.25}, {"member": "Re", "note": "A reacted structure lies 11.0 eV lower in r²SCAN+rVV10. Its own record lists doubts.", "r²SCAN+rVV10": -3.47, "PBEsol": -3.48, "rev-vdW-DF2": -3.02, "HSE06+D3(BJ)": -3.06}, {"member": "Rh", "note": "Its flat form's atoms differ in height by 0.8 Å, so that form isn't a level layer. A reacted structure lies 0.9 eV lower in r²SCAN+rVV10. Its own record lists doubts.", "r²SCAN+rVV10": -0.87, "PBEsol": -0.63, "rev-vdW-DF2": -0.84, "HSE06+D3(BJ)": -0.32}, {"member": "Ru", "note": "Its flat form's atoms differ in height by 1.1 Å, so that form isn't a level layer. A reacted structure lies 10.8 eV lower in r²SCAN+rVV10. Its own record lists doubts.", "r²SCAN+rVV10": -1.32, "PBEsol": -0.93, "rev-vdW-DF2": -0.99, "HSE06+D3(BJ)": -0.81}, {"member": "Sb", "note": "Its flat form's atoms differ in height by 1.1 Å, so that form isn't a level layer.", "r²SCAN+rVV10": -1.83, "PBEsol": -1.73, "rev-vdW-DF2": -1.57, "HSE06+D3(BJ)": -1.72}, {"member": "Sn", "note": "Its flat form's atoms differ in height by 0.9 Å, so that form isn't a level layer. In PBEsol its lone adatom is another, from a wider search. Its own record lists doubts.", "r²SCAN+rVV10": -1.21, "PBEsol": -1.25, "rev-vdW-DF2": -1.15, "HSE06+D3(BJ)": -0.71}, {"member": "Ta", "note": "Its flat form's atoms differ in height by 1.0 Å, so that form isn't a level layer. Its own record lists doubts.", "r²SCAN+rVV10": -3.23, "PBEsol": -3.22, "rev-vdW-DF2": -3.25, "HSE06+D3(BJ)": -2.91}, {"member": "Ti", "note": "Its flat form's atoms differ in height by 1.2 Å, so that form isn't a level layer. Its own record lists doubts.", "r²SCAN+rVV10": -1.66, "PBEsol": -1.42, "rev-vdW-DF2": -1.51, "HSE06+D3(BJ)": -1.31}, {"member": "W", "note": "A reacted structure lies 11.7 eV lower in r²SCAN+rVV10. Its own record lists doubts.", "r²SCAN+rVV10": -2.85, "PBEsol": -3.04, "rev-vdW-DF2": -2.59, "HSE06+D3(BJ)": -2.43}, {"member": "Zn", "note": "Its own record lists doubts.", "r²SCAN+rVV10": 0.0, "PBEsol": -0.06, "rev-vdW-DF2": -0.1, "HSE06+D3(BJ)": 0.13}], "agreement": {"margin": 0.05, "all methods": {"on_each_member's_sign": {"agree": 16, "disagree": 5, "too_close_to_tell": 3}, "on_each_pair's_order": {"agree": 212, "disagree": 46, "too_close_to_tell": 18}}, "PBEsol against r²SCAN+rVV10": {"on_each_member's_sign": {"agree": 19, "disagree": 1, "too_close_to_tell": 4}, "on_each_pair's_order": {"agree": 244, "disagree": 21, "too_close_to_tell": 11}, "mean_difference": -0.0612, "mean_absolute_difference_as_percent_of_the_mean_size": 15.1, "mean_absolute_difference_in_changes_between_members_as_percent_of_their_mean_size": 23.2}, "rev-vdW-DF2 against r²SCAN+rVV10": {"on_each_member's_sign": {"agree": 20, "disagree": 0, "too_close_to_tell": 4}, "on_each_pair's_order": {"agree": 253, "disagree": 10, "too_close_to_tell": 13}, "mean_difference": 0.0513, "mean_absolute_difference_as_percent_of_the_mean_size": 12.6, "mean_absolute_difference_in_changes_between_members_as_percent_of_their_mean_size": 18.0}, "HSE06+D3(BJ) against r²SCAN+rVV10": {"on_each_member's_sign": {"agree": 17, "disagree": 3, "too_close_to_tell": 4}, "on_each_pair's_order": {"agree": 237, "disagree": 21, "too_close_to_tell": 18}, "mean_difference": 0.378, "mean_absolute_difference_as_percent_of_the_mean_size": 32.9, "mean_absolute_difference_in_changes_between_members_as_percent_of_their_mean_size": 27.1}}}, {"quantity": "binding per atom, against lone adatoms, in eV", "methods_and_checks": ["Slab DFT in our DFT code, on the lowest flat and heaped clusters that a search with learned potentials and DFT found. Each semilocal method relaxed those, and any hybrid's or VASP's values are single points. A positive binding is a gain. One that breaks or much stretches a bond of the slab counts as reacted, and is used only where no other was found, or where most clusters react. A cluster is heaped if an atom sits on top of others, or stands over 1.2 Å above one and clearly further from the slab, so an upright one counts. Any other is called flat, and can be tilted, puckered or even three-dimensional. Either may be a saddle. This method missed our own marks against measurements. In r²SCAN+rVV10, dimers' binding on metals had a median error of 47% (0.09 eV; always guessing the measured median gives 34%), too strong in 6 of 14, with the right sign in 10 of 11 changes over 0.1 eV. Lone atoms' binding, nearly all on metals, had a median error of 26% (0.53 eV; always guessing the measured median gives 15%), too strong in 21 of 26, with the right sign in 48 of 62 changes over 0.1 eV. Whether the flat cluster of six is the lower gave the observed wetting in 50 of 59 pairs, and wrongly said 'wets' in 9 and 'does not wet' in 0, while guessing that metals alone are wetted gets 50. No nitride, silica or passivated face was among these. The search can miss a form's lowest cluster, and the slab, its mesh or a sheet's cell can be too small. A search of twice the effort from another seed, on 25 random pairs whose surface mostly stays intact, ended over 0.1 eV lower for 8 of 129 structures and as much higher for 1 (by at most 1.2 eV, or 11% of that one's binding against free atoms). It found 6 forms that the first hadn't, and missed 3. With a denser mesh (and a metal one layer thicker) or a wider sheet, the binding per atom of 12 clusters of four against free atoms moved by at most 0.09 eV (2%). Heaped less flat moved by at most 0.11 eV (10% of its mean size), but for one case whose new search missed the lowest heap, by 2.0 eV."], "members": [{"member": "Al", "note": "Its own record lists doubts.", "r²SCAN+rVV10": 0.98, "PBEsol": 0.99, "rev-vdW-DF2": 0.9, "HSE06+D3(BJ)": 0.63}, {"member": "Au", "note": "Its flat form's atoms differ in height by 1.0 Å, so that form isn't a level layer. Its own record lists doubts.", "r²SCAN+rVV10": 1.2, "PBEsol": 1.12, "rev-vdW-DF2": 1.07, "HSE06+D3(BJ)": 1.1}, {"member": "Bi", "note": "Its flat form's atoms differ in height by 1.1 Å, so that form isn't a level layer. Its own record lists doubts.", "r²SCAN+rVV10": 1.74, "PBEsol": 2.02, "rev-vdW-DF2": 1.92, "HSE06+D3(BJ)": 1.72}, {"member": "Co", "note": "In r²SCAN+rVV10 the lone adatom has sunk into the surface, while 5 of the 6 atoms of the cluster that the energies use lie over 1.5 Å higher. So its bindings against lone adatoms include the cost of bringing those up, and don't say how atoms bind when they meet on top of the surface. Its flat form's atoms differ in height by 1.5 Å, so that form isn't a level layer. Its heaped form reaches 2.0 Å deeper than the flat one, into the surface or a hollow of it, and so isn't a mound on top. A reacted structure lies 6.3 eV lower in r²SCAN+rVV10. Its own record lists doubts.", "PBEsol": -0.63, "rev-vdW-DF2": -0.57, "HSE06+D3(BJ)": -0.42}, {"member": "Cu", "note": "Its own record lists doubts.", "r²SCAN+rVV10": 0.9, "PBEsol": 0.95, "rev-vdW-DF2": 0.97, "HSE06+D3(BJ)": 0.73}, {"member": "Fe", "note": "In r²SCAN+rVV10 the lone adatom has sunk into the surface, while 6 of the 6 atoms of the cluster that the energies use lie over 1.5 Å higher. So its bindings against lone adatoms include the cost of bringing those up, and don't say how atoms bind when they meet on top of the surface. Its flat form's atoms differ in height by 1.4 Å, so that form isn't a level layer. A reacted structure lies 5.7 eV lower in r²SCAN+rVV10. Its own record lists doubts.", "r²SCAN+rVV10": -0.61, "PBEsol": -0.7, "rev-vdW-DF2": -0.62, "HSE06+D3(BJ)": -0.62}, {"member": "In", "note": "Its own record lists doubts.", "r²SCAN+rVV10": 0.56, "PBEsol": 0.66, "rev-vdW-DF2": 0.58, "HSE06+D3(BJ)": 0.25}, {"member": "Ir", "note": "Its flat form's atoms differ in height by 1.0 Å, so that form isn't a level layer. A reacted structure lies 2.0 eV lower in r²SCAN+rVV10. Its own record lists doubts.", "r²SCAN+rVV10": 1.36, "PBEsol": 1.39, "rev-vdW-DF2": 1.41, "HSE06+D3(BJ)": 1.16}, {"member": "Mg", "note": "Its own record lists doubts.", "r²SCAN+rVV10": 0.49, "PBEsol": 0.46, "rev-vdW-DF2": 0.32}, {"member": "Mn", "note": "In r²SCAN+rVV10 the lone adatom has sunk into the surface, while 6 of the 6 atoms of the cluster that the energies use lie over 1.5 Å higher. So its bindings against lone adatoms include the cost of bringing those up, and don't say how atoms bind when they meet on top of the surface. A reacted structure lies 6.1 eV lower in r²SCAN+rVV10. Its own record lists doubts.", "r²SCAN+rVV10": -0.69, "PBEsol": -1.03, "rev-vdW-DF2": -0.98, "HSE06+D3(BJ)": -0.24}, {"member": "Mo", "note": "In r²SCAN+rVV10 the lone adatom has sunk into the surface, while 6 of the 6 atoms of the cluster that the energies use lie over 1.5 Å higher. So its bindings against lone adatoms include the cost of bringing those up, and don't say how atoms bind when they meet on top of the surface. A reacted structure lies 10.8 eV lower in r²SCAN+rVV10. Its own record lists doubts.", "r²SCAN+rVV10": 0.01, "PBEsol": 0.37, "rev-vdW-DF2": 0.22, "HSE06+D3(BJ)": -0.57}, {"member": "Nb", "note": "Its flat form's atoms differ in height by 0.9 Å, so that form isn't a level layer. Its own record lists doubts.", "r²SCAN+rVV10": 2.21, "HSE06+D3(BJ)": 1.98}, {"member": "Ni", "note": "In r²SCAN+rVV10 the lone adatom has sunk into the surface, while 4 of the 6 atoms of the cluster that the energies use lie over 1.5 Å higher. So its bindings against lone adatoms include the cost of bringing those up, and don't say how atoms bind when they meet on top of the surface. Its flat form's atoms differ in height by 3.5 Å, so that form isn't a level layer. Its heaped form reaches 1.6 Å deeper than the flat one, into the surface or a hollow of it, and so isn't a mound on top. A reacted structure lies 4.8 eV lower in r²SCAN+rVV10. In PBEsol a structure is from another search. Its own record lists doubts.", "r²SCAN+rVV10": -0.62, "PBEsol": -0.56, "rev-vdW-DF2": -0.57, "HSE06+D3(BJ)": -0.61}, {"member": "Pd", "note": "Its own record lists doubts.", "r²SCAN+rVV10": 0.23, "PBEsol": 0.24, "rev-vdW-DF2": 0.25, "HSE06+D3(BJ)": 0.11}, {"member": "Pt", "note": "Its flat form's atoms differ in height by 0.9 Å, so that form isn't a level layer. A reacted structure lies 2.5 eV lower in r²SCAN+rVV10. Its own record lists doubts.", "r²SCAN+rVV10": 0.6, "PBEsol": 0.6, "rev-vdW-DF2": 0.63, "HSE06+D3(BJ)": 0.34}, {"member": "Re", "note": "In r²SCAN+rVV10 the lone adatom has sunk into the surface, while 6 of the 6 atoms of the cluster that the energies use lie over 1.5 Å higher. So its bindings against lone adatoms include the cost of bringing those up, and don't say how atoms bind when they meet on top of the surface. A reacted structure lies 11.0 eV lower in r²SCAN+rVV10. Its own record lists doubts.", "r²SCAN+rVV10": -0.01, "PBEsol": 0.37, "rev-vdW-DF2": 0.27, "HSE06+D3(BJ)": -0.53}, {"member": "Rh", "note": "Its flat form's atoms differ in height by 0.8 Å, so that form isn't a level layer. A reacted structure lies 0.9 eV lower in r²SCAN+rVV10. Its own record lists doubts.", "r²SCAN+rVV10": 0.78, "PBEsol": 0.75, "rev-vdW-DF2": 0.8, "HSE06+D3(BJ)": 0.56}, {"member": "Ru", "note": "In r²SCAN+rVV10 the lone adatom has sunk into the surface, while 6 of the 6 atoms of the cluster that the energies use lie over 1.5 Å higher. So its bindings against lone adatoms include the cost of bringing those up, and don't say how atoms bind when they meet on top of the surface. Its flat form's atoms differ in height by 1.1 Å, so that form isn't a level layer. A reacted structure lies 10.8 eV lower in r²SCAN+rVV10. Its own record lists doubts.", "r²SCAN+rVV10": -0.1, "PBEsol": -0.02, "rev-vdW-DF2": -0.06, "HSE06+D3(BJ)": -0.42}, {"member": "Sb", "note": "Its flat form's atoms differ in height by 1.1 Å, so that form isn't a level layer.", "r²SCAN+rVV10": 1.97, "PBEsol": 2.07, "rev-vdW-DF2": 1.96, "HSE06+D3(BJ)": 1.89}, {"member": "Sn", "note": "Its flat form's atoms differ in height by 0.9 Å, so that form isn't a level layer. In PBEsol its lone adatom is another, from a wider search. Its own record lists doubts.", "r²SCAN+rVV10": 1.6, "PBEsol": 1.71, "rev-vdW-DF2": 1.6, "HSE06+D3(BJ)": 1.44}, {"member": "Ta", "note": "Its flat form's atoms differ in height by 1.0 Å, so that form isn't a level layer. Its own record lists doubts.", "r²SCAN+rVV10": 3.03, "HSE06+D3(BJ)": 2.89}, {"member": "Ti", "note": "Its flat form's atoms differ in height by 1.2 Å, so that form isn't a level layer. Its own record lists doubts.", "r²SCAN+rVV10": 1.28, "HSE06+D3(BJ)": 1.05}, {"member": "W", "note": "In r²SCAN+rVV10 the lone adatom has sunk into the surface, while 6 of the 6 atoms of the cluster that the energies use lie over 1.5 Å higher. So its bindings against lone adatoms include the cost of bringing those up, and don't say how atoms bind when they meet on top of the surface. A reacted structure lies 11.7 eV lower in r²SCAN+rVV10. Its own record lists doubts.", "r²SCAN+rVV10": -0.04, "PBEsol": 0.38, "rev-vdW-DF2": 0.23, "HSE06+D3(BJ)": -0.64}, {"member": "Zn", "note": "Its own record lists doubts.", "r²SCAN+rVV10": 0.37, "PBEsol": 0.37, "rev-vdW-DF2": 0.18, "HSE06+D3(BJ)": 0.12}]}, {"quantity": "energy per atom over the bulk metal, in eV", "methods_and_checks": ["Slab DFT in our DFT code, on the lowest flat and heaped clusters that a search with learned potentials and DFT found. Each semilocal method relaxed those, and any hybrid's or VASP's values are single points. A positive binding is a gain. One that breaks or much stretches a bond of the slab counts as reacted, and is used only where no other was found, or where most clusters react. A cluster is heaped if an atom sits on top of others, or stands over 1.2 Å above one and clearly further from the slab, so an upright one counts. Any other is called flat, and can be tilted, puckered or even three-dimensional. Either may be a saddle. This method missed our own marks against measurements. In r²SCAN+rVV10, dimers' binding on metals had a median error of 47% (0.09 eV; always guessing the measured median gives 34%), too strong in 6 of 14, with the right sign in 10 of 11 changes over 0.1 eV. Lone atoms' binding, nearly all on metals, had a median error of 26% (0.53 eV; always guessing the measured median gives 15%), too strong in 21 of 26, with the right sign in 48 of 62 changes over 0.1 eV. Whether the flat cluster of six is the lower gave the observed wetting in 50 of 59 pairs, and wrongly said 'wets' in 9 and 'does not wet' in 0, while guessing that metals alone are wetted gets 50. No nitride, silica or passivated face was among these. The search can miss a form's lowest cluster, and the slab, its mesh or a sheet's cell can be too small. A search of twice the effort from another seed, on 25 random pairs whose surface mostly stays intact, ended over 0.1 eV lower for 8 of 129 structures and as much higher for 1 (by at most 1.2 eV, or 11% of that one's binding against free atoms). It found 6 forms that the first hadn't, and missed 3. With a denser mesh (and a metal one layer thicker) or a wider sheet, the binding per atom of 12 clusters of four against free atoms moved by at most 0.09 eV (2%). Heaped less flat moved by at most 0.11 eV (10% of its mean size), but for one case whose new search missed the lowest heap, by 2.0 eV."], "members": [{"member": "Al", "note": "Its own record lists doubts.", "r²SCAN+rVV10": 1.32, "PBEsol": 1.25, "rev-vdW-DF2": 1.12}, {"member": "Au", "note": "Its flat form's atoms differ in height by 1.0 Å, so that form isn't a level layer. Its own record lists doubts.", "r²SCAN+rVV10": 1.23, "PBEsol": 1.13, "rev-vdW-DF2": 1.03}, {"member": "Co", "note": "Its flat form's atoms differ in height by 1.5 Å, so that form isn't a level layer. Its heaped form reaches 2.0 Å deeper than the flat one, into the surface or a hollow of it, and so isn't a mound on top. A reacted structure lies 6.3 eV lower in r²SCAN+rVV10. Its own record lists doubts.", "r²SCAN+rVV10": 1.96, "PBEsol": 1.92, "rev-vdW-DF2": 1.86}, {"member": "Cu", "note": "Its own record lists doubts.", "r²SCAN+rVV10": 1.49, "PBEsol": 1.38, "rev-vdW-DF2": 1.28}, {"member": "Fe", "note": "Its flat form's atoms differ in height by 1.4 Å, so that form isn't a level layer. A reacted structure lies 5.7 eV lower in r²SCAN+rVV10. Its own record lists doubts.", "r²SCAN+rVV10": 2.03, "PBEsol": 2.04, "rev-vdW-DF2": 1.94}, {"member": "Ir", "note": "Its flat form's atoms differ in height by 1.0 Å, so that form isn't a level layer. A reacted structure lies 2.0 eV lower in r²SCAN+rVV10. Its own record lists doubts.", "r²SCAN+rVV10": 2.78, "PBEsol": 2.73, "rev-vdW-DF2": 2.65}, {"member": "Mg", "note": "Its own record lists doubts.", "r²SCAN+rVV10": 0.98, "PBEsol": 0.87, "rev-vdW-DF2": 0.76}, {"member": "Mo", "note": "A reacted structure lies 10.8 eV lower in r²SCAN+rVV10. Its own record lists doubts.", "r²SCAN+rVV10": 2.73, "rev-vdW-DF2": 2.6}, {"member": "Nb", "note": "Its flat form's atoms differ in height by 0.9 Å, so that form isn't a level layer. Its own record lists doubts.", "r²SCAN+rVV10": 2.4, "PBEsol": 2.36, "rev-vdW-DF2": 2.32}, {"member": "Ni", "note": "Its flat form's atoms differ in height by 3.5 Å, so that form isn't a level layer. Its heaped form reaches 1.6 Å deeper than the flat one, into the surface or a hollow of it, and so isn't a mound on top. A reacted structure lies 4.8 eV lower in r²SCAN+rVV10. In PBEsol a structure is from another search. Its own record lists doubts.", "r²SCAN+rVV10": 1.53, "PBEsol": 1.44, "rev-vdW-DF2": 1.43}, {"member": "Pd", "note": "Its own record lists doubts.", "r²SCAN+rVV10": 1.34, "PBEsol": 1.25, "rev-vdW-DF2": 1.25}, {"member": "Pt", "note": "Its flat form's atoms differ in height by 0.9 Å, so that form isn't a level layer. A reacted structure lies 2.5 eV lower in r²SCAN+rVV10. Its own record lists doubts.", "r²SCAN+rVV10": 1.89, "PBEsol": 1.82, "rev-vdW-DF2": 1.76}, {"member": "Re", "note": "A reacted structure lies 11.0 eV lower in r²SCAN+rVV10. Its own record lists doubts.", "r²SCAN+rVV10": 3.18, "PBEsol": 3.14, "rev-vdW-DF2": 3.05}, {"member": "Rh", "note": "Its flat form's atoms differ in height by 0.8 Å, so that form isn't a level layer. A reacted structure lies 0.9 eV lower in r²SCAN+rVV10. Its own record lists doubts.", "r²SCAN+rVV10": 1.95, "PBEsol": 2.0, "rev-vdW-DF2": 1.94}, {"member": "Ru", "note": "Its flat form's atoms differ in height by 1.1 Å, so that form isn't a level layer. A reacted structure lies 10.8 eV lower in r²SCAN+rVV10. Its own record lists doubts.", "r²SCAN+rVV10": 2.63, "PBEsol": 2.74, "rev-vdW-DF2": 2.67}, {"member": "Ta", "note": "Its flat form's atoms differ in height by 1.0 Å, so that form isn't a level layer. Its own record lists doubts.", "r²SCAN+rVV10": 2.84, "PBEsol": 2.71}, {"member": "Ti", "note": "Its flat form's atoms differ in height by 1.2 Å, so that form isn't a level layer. Its own record lists doubts.", "r²SCAN+rVV10": 1.78, "PBEsol": 1.81, "rev-vdW-DF2": 1.78}, {"member": "W", "note": "A reacted structure lies 11.7 eV lower in r²SCAN+rVV10. Its own record lists doubts.", "r²SCAN+rVV10": 3.41, "PBEsol": 3.24, "rev-vdW-DF2": 3.16}, {"member": "Zn", "note": "Its own record lists doubts.", "r²SCAN+rVV10": 1.11, "PBEsol": 1.01, "rev-vdW-DF2": 0.77}]}]}